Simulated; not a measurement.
{"series": "The clean faces of PtAl2 in Fm-3m (225)", "what_changes": "the face and its ending", "about": "These values are gathered from the members' own records, and the series may have further members that aren't given here. A pair of members is compared in the methods that have both. The methods disagree on it if two put it in opposite orders, each by more than any stated margin, and it's otherwise too close to tell if one is within that margin. Signs are counted likewise. A percentage is null where the mean size is within the margin. Agreement between methods doesn't show that they're right.", "quantities": [{"quantity": "the surface energy, in J/m²", "methods_and_checks": ["Plane-wave PAW DFT, with no Hubbard U or spin–orbit coupling. rev-vdW-DF2 made the structures, and the other functionals are single points on those. Each energy had a search for lower electronic states, and is extrapolated to no smearing. optB88-vdW is close kin to rev-vdW-DF2, so their agreement shows little, and RPBE has no dispersion, which leaves layered and molecular crystals strained or unbound. Each slab is at least 12 Å thick, with the same ending on both sides and its middle held, and was shaken and relaxed in the face's smallest cell, so no larger reconstruction was searched. optB88-vdW and RPBE have spin on a slab only where rev-vdW-DF2 found a moment. Only up to nine faces with the smallest cells were tried, and none whose two sides can't be alike. Surface energies are at the middle of the range of chemical potentials, whose limits are where the film lies beside its neighbours among the solids that were calculated, by each functional's static energies. The indices are those of a cell with sides of 5.928, 5.928 and 5.928 Å. These surface energies and work functions haven't been checked against measurements."], "members": [{"member": "(111), ending 1, whose outer planes as cut, with their depths in Å, are Al 0.0; Pt 0.9; Al 1.7; Al 3.4", "rev-vdW-DF2": 1.31, "r²SCAN+rVV10": 1.46, "optB88-vdW": 1.27, "RPBE": 1.07}, {"member": "(221), ending 2, whose outer planes as cut, with their depths in Å, are Al2 0.0; Pt 0.5; Al2 1.0; Pt 1.5", "note": "Its atoms moved far, so it's no longer the ending that was cut.", "rev-vdW-DF2": 1.39, "r²SCAN+rVV10": 1.51, "optB88-vdW": 1.36, "RPBE": 1.11}, {"member": "(331), ending 3, whose outer planes as cut, with their depths in Å, are Al 0.0; Al 0.7; Pt 1.0; Al 1.4", "note": "Its atoms moved far, so it's no longer the ending that was cut.", "rev-vdW-DF2": 1.42, "r²SCAN+rVV10": 1.54, "optB88-vdW": 1.39, "RPBE": 1.13}, {"member": "(110), whose outer planes as cut, with their depths in Å, are Al2Pt 0.0; Al2Pt 2.1; Al2Pt 4.2; Al2Pt 6.3", "rev-vdW-DF2": 1.49, "r²SCAN+rVV10": 1.68, "optB88-vdW": 1.43, "RPBE": 1.22}, {"member": "(331), ending 1, whose outer planes as cut, with their depths in Å, are Al 0.0; Pt 0.3; Al 0.7; Al 1.4", "rev-vdW-DF2": 1.49, "r²SCAN+rVV10": 1.68, "optB88-vdW": 1.43, "RPBE": 1.22}, {"member": "(211), whose outer planes as cut, with their depths in Å, are Al2Pt 0.0; Al2Pt 1.2; Al2Pt 2.4; Al2Pt 3.6", "note": "Its atoms moved far, so it's no longer the ending that was cut.", "rev-vdW-DF2": 1.51, "r²SCAN+rVV10": 1.66, "optB88-vdW": 1.49, "RPBE": 1.2}, {"member": "(311), ending 1, whose outer planes as cut, with their depths in Å, are Al 0.0; Pt 0.4; Al 0.9; Al 1.8", "note": "Its atoms moved far, so it's no longer the ending that was cut.", "rev-vdW-DF2": 1.56, "r²SCAN+rVV10": 1.71, "optB88-vdW": 1.55, "RPBE": 1.21}, {"member": "(311), ending 3, whose outer planes as cut, with their depths in Å, are Al 0.0; Al 0.9; Pt 1.3; Al 1.8", "rev-vdW-DF2": 1.56, "r²SCAN+rVV10": 1.71, "optB88-vdW": 1.51, "RPBE": 1.32}, {"member": "(210), ending 2, whose outer planes as cut, with their depths in Å, are Al2 0.0; Pt 0.7; Al2 1.3; Pt 2.0", "rev-vdW-DF2": 1.62, "r²SCAN+rVV10": 1.8, "optB88-vdW": 1.56, "RPBE": 1.38}, {"member": "(100), ending 2, whose outer planes as cut, with their depths in Å, are Al2 0.0; Pt 1.5; Al2 3.0; Pt 4.4", "rev-vdW-DF2": 1.65, "r²SCAN+rVV10": 1.76, "optB88-vdW": 1.61, "RPBE": 1.44}, {"member": "(221), ending 1, whose outer planes as cut, with their depths in Å, are Pt 0.0; Al2 0.5; Pt 1.0; Al2 1.5", "rev-vdW-DF2": 1.71, "r²SCAN+rVV10": 1.92, "optB88-vdW": 1.63, "RPBE": 1.4}, {"member": "(310), whose outer planes as cut, with their depths in Å, are Al2Pt 0.0; Al2Pt 0.9; Al2Pt 1.9; Al2Pt 2.8", "rev-vdW-DF2": 1.8, "r²SCAN+rVV10": 2.02, "optB88-vdW": 1.73, "RPBE": 1.5}, {"member": "(331), ending 2, whose outer planes as cut, with their depths in Å, are Pt 0.0; Al 0.3; Al 1.0; Pt 1.4", "rev-vdW-DF2": 1.83, "r²SCAN+rVV10": 2.07, "optB88-vdW": 1.75, "RPBE": 1.5}, {"member": "(210), ending 1, whose outer planes as cut, with their depths in Å, are Pt 0.0; Al2 0.7; Pt 1.3; Al2 2.0", "rev-vdW-DF2": 1.85, "r²SCAN+rVV10": 2.1, "optB88-vdW": 1.77, "RPBE": 1.5}, {"member": "(311), ending 2, whose outer planes as cut, with their depths in Å, are Pt 0.0; Al 0.4; Al 1.3; Pt 1.8", "rev-vdW-DF2": 1.89, "r²SCAN+rVV10": 2.15, "optB88-vdW": 1.8, "RPBE": 1.52}, {"member": "(111), ending 3, whose outer planes as cut, with their depths in Å, are Al 0.0; Al 1.7; Pt 2.6; Al 3.4", "rev-vdW-DF2": 2.07, "r²SCAN+rVV10": 2.32, "optB88-vdW": 2.0, "RPBE": 1.92}, {"member": "(100), ending 1, whose outer planes as cut, with their depths in Å, are Pt 0.0; Al2 1.5; Pt 3.0; Al2 4.4", "rev-vdW-DF2": 2.08, "r²SCAN+rVV10": 2.37, "optB88-vdW": 1.98, "RPBE": 1.64}, {"member": "(111), ending 2, whose outer planes as cut, with their depths in Å, are Pt 0.0; Al 0.9; Al 2.6; Pt 3.4", "rev-vdW-DF2": 2.28, "r²SCAN+rVV10": 2.64, "optB88-vdW": 2.16, "RPBE": 1.86}], "agreement": {"margin": 0.03, "all methods": {"on_each_member's_sign": {"agree": 18, "disagree": 0}, "on_each_pair's_order": {"agree": 130, "disagree": 5, "too_close_to_tell": 18}}, "r²SCAN+rVV10 against rev-vdW-DF2": {"on_each_member's_sign": {"agree": 18, "disagree": 0}, "on_each_pair's_order": {"agree": 140, "disagree": 0, "too_close_to_tell": 13}, "mean_difference": 0.199, "mean_absolute_difference_as_percent_of_the_mean_size": 11.8, "mean_absolute_difference_in_changes_between_members_as_percent_of_their_mean_size": 25.0}, "optB88-vdW against rev-vdW-DF2": {"on_each_member's_sign": {"agree": 18, "disagree": 0}, "on_each_pair's_order": {"agree": 140, "disagree": 0, "too_close_to_tell": 13}, "mean_difference": -0.0606, "mean_absolute_difference_as_percent_of_the_mean_size": 3.6, "mean_absolute_difference_in_changes_between_members_as_percent_of_their_mean_size": 11.0}, "RPBE against rev-vdW-DF2": {"on_each_member's_sign": {"agree": 18, "disagree": 0}, "on_each_pair's_order": {"agree": 134, "disagree": 2, "too_close_to_tell": 17}, "mean_difference": -0.298, "mean_absolute_difference_as_percent_of_the_mean_size": 17.6, "mean_absolute_difference_in_changes_between_members_as_percent_of_their_mean_size": 27.1}}}]}